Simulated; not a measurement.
{"material": "R3c Ag₃AsSe₃(11-20) on I4₁/a SrWO₄(112)", "family": "junctions of semiconductors and insulators", "design": {"substrate": "SrWO4", "film": "Ag3AsSe3", "fit": 1}, "method": "One abrupt interface between two stoichiometric slabs in vacuum, at 0 K, with the film strained to the substrate. Indices are on the axes of each space group's standard setting. Each crystal was relaxed beforehand in r²SCAN+rVV10 in VASP. The learned potential PET-MAD ranked its faces and endings, and with D3 chose the arrangement, and but for magnetic metals and some other magnets set the film's thinning and inner displacements and each slab's far face, which DFT holds as they are. r²SCAN+rVV10 in our DFT code (PAW, 480 eV, dipole correction) relaxed up to 6 Å on each side of the interface, and the same atoms of each slab alone, for up to three pairs of endings. The values are those of the pair with the highest work of separation less the cost of its two cuts, which is the potential's less what the bare slabs gain in DFT. Band edges are those of the unstrained bulk crystals in HSE06, plus any spin–orbit shift from r²SCAN in VASP, lined up by the atoms' potentials in each slab's middle, and followed to the interface along any field there.", "check_against_measurements": {"summary": "The valence offsets were compared with published measurements on 103 pairs, whatever face was measured, and the conduction offsets on 40, many of them derived from measured gaps. They were 0.91 and 0.93 eV off (root mean square). Half of the valence offsets were within 0.38 eV, but 19 missed by over 1 eV, and the worst by 3.9 eV. Sorted afterwards, those with a face that is said to be made neutral by a partly filled plane, or with a warning of a field, did no better than predicting no change, and those with a gap of over 6 eV were about 1.2 eV off. The work and the dipole are unchecked. About a fifth of the library was added after this comparison: most of its magnets, ordered alloys and semimetals, every crystal of over 24 atoms, and those with Pr, Nd or a noble gas.", "properties": {"valence offset": {"bar": "missed, with a mean error in a change of 0.92 eV, against a bar of 0.35 and 1.76 for predicting no change", "least_change_taken_as_resolved": "0.95 eV"}, "conduction offset": {"bar": "missed, with a mean error in a change of 0.70 eV, against a bar of 0.35 and 1.42 for predicting no change", "least_change_taken_as_resolved": "0.95 eV"}}}, "known_limit": "Our DFT code often warns that a k-mesh, which is shifted off Γ, lacks the crystal's symmetry. For 107 bulk crystals with that warning, the HSE06 gaps were within 0.1 eV of VASP's. Its effect on the slabs is untested.", "warnings": ["Nothing tests how far the two crystals would react in time, or whether this interface could be grown. Other faces, endings or oxygen contents can give very different values."], "caution": "Some of these results are doubtful; see the notes after them.", "substrate": {"formula": "SrWO4", "space_group": "I4_1/a", "lattice_lengths_A": [5.406, 5.406, 11.843], "face": "(112)", "cells_in_the_ending": 1, "outer_planes_before_relaxing": "O, O₂ at 1.0 Å, Sr₂W₂O at 1.7 Å, O at 2.0 Å (the cut goes through a plane of O₂, and leaves it partly filled, with O)", "on_the_relaxed_bare_face": "each element's outermost atom lies at a depth of 0.0 Å for O, 1.7 Å for W and 1.7 Å for Sr", "hse06_gap_eV": 5.95, "r2scan_rvv10_gap_without_spin_orbit_coupling_eV": 4.91, "spin_orbit_coupling_included": true, "bare_ionisation_energy_eV": 8.37, "bare_electron_affinity_eV": 2.42}, "film": {"formula": "Ag3AsSe3", "space_group": "R3c", "lattice_lengths_A": [11.353, 11.353, 8.671], "face": "(11-20)", "cells_in_the_ending": 1, "outer_planes_before_relaxing": "Ag, AgSe₂ at 0.6 Å, Ag at 1.3 Å, As₂Se at 2.4 Å", "on_the_relaxed_bare_face": "each element's outermost atom lies at a depth of 0.0 Å for Se, 0.7 Å for Ag and 2.0 Å for As", "note": "The lattice lengths are the unstrained crystal's, and the bare levels the strained film's.", "hse06_gap_eV": 1.35, "r2scan_rvv10_gap_without_spin_orbit_coupling_eV": 0.9, "spin_orbit_coupling_included": true, "bare_ionisation_energy_eV": 5.09, "bare_electron_affinity_eV": 3.74}, "fit": "2 cells of Ag₃AsSe₃(11-20) on 2 of SrWO₄(112), with [1-10-1] along [11-1], in 107.8 Å² and 256 atoms; the film is strained by −1.5% and −3.8% in the plane and +3.1% along its normal", "values": {"valence_offset_eV": 3.52, "conduction_offset_eV": -1.09, "work_of_separation_J_per_m2": 0.46, "shortest_distance_across_A": 2.33, "interface_dipole_eV": 0.24, "alignment": "straddling (type I), with the lower conduction edge in Ag₃AsSe₃ and the higher valence edge in Ag₃AsSe₃"}, "standard_errors": {}, "definitions": {"valence_offset_eV": "The film's valence edge less the substrate's.", "conduction_offset_eV": "The film's conduction edge less the substrate's.", "work_of_separation_J_per_m2": "The energy to part the interface into two relaxed slabs, with the film still strained.", "shortest_distance_across_A": "The shortest distance between an atom of the substrate and one of the film.", "interface_dipole_eV": "How far joining raises the film's levels against the substrate's, from where a common vacuum level puts them."}, "search": ["the learned potential PET-MAD, with D3's dispersion, relaxed 32 placings, and has a work of separation of 0.47 J/m² for this one", "SrWO₄ ends, before relaxing and in one cell of its face, in O, O₂ at 1.0 Å, Sr₂W₂O at 1.7 Å, O at 2.0 Å (the cut goes through a plane of O₂, and leaves it partly filled, with O)", "Ag₃AsSe₃ ends, before relaxing and in one cell of its face, in Ag, AgSe₂ at 0.6 Å, Ag at 1.3 Å, As₂Se at 2.4 Å"], "other_endings": [], "bonding": "shortest distance across 2.33 Å (Ag–O, the film's atom first); contacts within 1.17 times their covalent radii and 0.7 Å of both atoms' shortest: Ag–O 2.8 per nm² at 2.33–2.44 Å, Se–Sr 2.8 per nm² at 3.19–3.29 Å, Ag–Sr 1.9 per nm² at 3.64–3.90 Å", "structure": {"cell_A": [[7.048, 0.0, 0.0], [0.0, 15.291, 0.0], [0.0, 0.0, 56.0]], "symbols": "O O O O Sr Sr W W O O O O O O O O Sr Sr W W O O O O O O O O Sr Sr W W O O O O O O O O Sr Sr W W O O O O O O O O Sr Sr W W O O O O O O O O Sr Sr W W O O O O O O O O Sr Sr W W O O O O O O O O Sr Sr W W O O O O O O O O Sr Sr W W O O O O O O O O Sr Sr W W O O O O O O O O Sr Sr W W O O O O O O O O Sr Sr W W O O O O Ag Ag Se Se Ag Se As As Se Ag Se Se Ag Ag Ag Ag Se Se Ag Se As As Se Ag Se Se Ag Ag Ag Ag Se Se Ag Se As As Se Ag Se Se Ag Ag Ag Ag Se Se Ag Se As As Se Ag Se Se Ag Ag Ag Ag Se Se Ag Se As As Se Ag Se Se Ag Ag Ag Ag Se Se Ag Se As As Se Ag Se Se Ag Ag Ag Ag Se Se Ag Se As As Se Ag Se Se Ag Ag Ag Ag Se Se Ag Se As As Se Ag Se Se Ag Ag", "substrate_atoms": 144, "positions_from_the_learned_potential_A": [[0.41, 5.95, 6.68], [4.27, 6.24, 7.56], [2.09, 0.45, 7.77], [4.72, 1.53, 7.99], [0.13, 1.77, 8.48], [3.83, 3.92, 8.43], [0.21, 5.67, 8.36], [3.71, 0.07, 8.35], [6.27, 4.15, 8.51], [1.82, 5.26, 9.06], [6.58, 7.14, 9.18], [2.3, 2.36, 9.83], [3.68, 7.38, 10.13], [6.41, 2.35, 10.77], [4.21, 4.21, 10.9], [6.83, 5.24, 11.35], [2.28, 5.76, 11.56], [5.79, 15.26, 11.58], [2.29, 1.93, 11.57], [5.8, 3.81, 11.6], [1.26, 0.49, 11.79], [3.9, 1.6, 12.27], [1.64, 3.36, 12.42], [4.4, 6.08, 13.05], [5.76, 3.47, 13.35], [1.47, 6.2, 13.98], [6.26, 0.35, 14.12], [1.85, 1.45, 14.56], [4.35, 1.91, 14.81], [0.83, 3.82, 14.81], [4.35, 5.73, 14.81], [0.83, 0.0, 14.81], [3.33, 4.28, 15.05], [5.97, 5.38, 15.49], [3.71, 7.18, 15.64], [6.47, 2.26, 16.26], [0.78, 7.3, 16.56], [3.54, 2.37, 17.19], [1.28, 4.17, 17.34], [3.92, 5.27, 17.77], [6.43, 5.73, 18.02], [2.9, 0.0, 18.02], [6.43, 1.91, 18.02], [2.9, 3.82, 18.02], [5.4, 0.46, 18.26], [0.99, 1.56, 18.7], [5.78, 3.36, 18.85], [1.5, 6.08, 19.47], [2.86, 3.47, 19.77], [5.63, 6.19, 20.41], [3.35, 0.32, 20.58], [5.98, 1.44, 21.02], [1.44, 1.92, 21.24], [4.96, 3.81, 21.22], [1.44, 5.73, 21.22], [4.97, 15.28, 21.26], [0.42, 4.3, 21.49], [3.03, 5.34, 21.93], [0.84, 7.19, 22.06], [3.56, 2.22, 22.69], [4.96, 7.19, 23.0], [0.57, 2.38, 23.68], [5.38, 4.29, 23.73], [0.92, 5.35, 24.32], [3.39, 5.65, 24.39], [0.01, 0.06, 24.46], [3.5, 1.85, 24.44], [6.96, 3.87, 24.46], [2.5, 0.39, 24.72], [5.1, 1.51, 25.16], [2.87, 3.28, 25.25], [6.66, 3.65, 26.17], [0.41, 13.6, 6.68], [4.27, 13.88, 7.56], [2.09, 8.1, 7.77], [4.72, 9.17, 7.99], [0.13, 9.41, 8.48], [3.83, 11.56, 8.43], [0.21, 13.32, 8.36], [3.71, 7.71, 8.35], [6.27, 11.8, 8.51], [1.82, 12.9, 9.06], [6.58, 14.79, 9.18], [2.3, 10.0, 9.83], [3.68, 15.03, 10.13], [6.41, 10.0, 10.77], [4.21, 11.86, 10.9], [6.83, 12.89, 11.35], [2.28, 13.41, 11.56], [5.79, 7.62, 11.58], [2.29, 9.58, 11.57], [5.8, 11.45, 11.6], [1.26, 8.13, 11.79], [3.9, 9.25, 12.27], [1.64, 11.01, 12.42], [4.4, 13.73, 13.05], [5.76, 11.12, 13.35], [1.47, 13.84, 13.98], [6.26, 8.0, 14.12], [1.85, 9.09, 14.56], [4.35, 9.56, 14.81], [0.83, 11.47, 14.81], [4.35, 13.38, 14.81], [0.83, 7.65, 14.81], [3.33, 11.93, 15.05], [5.97, 13.03, 15.49], [3.71, 14.83, 15.64], [6.47, 9.91, 16.26], [0.78, 14.94, 16.56], [3.54, 10.02, 17.19], [1.28, 11.82, 17.34], [3.92, 12.92, 17.77], [6.43, 13.38, 18.02], [2.9, 7.65, 18.02], [6.43, 9.56, 18.02], [2.9, 11.47, 18.02], [5.4, 8.11, 18.26], [0.99, 9.21, 18.7], [5.78, 11.01, 18.85], [1.5, 13.73, 19.47], [2.86, 11.12, 19.77], [5.61, 13.85, 20.43], [3.37, 7.95, 20.57], [6.0, 9.07, 21.05], [1.47, 9.57, 21.2], [5.0, 11.45, 21.25], [1.46, 13.39, 21.22], [4.98, 7.62, 21.26], [0.44, 11.96, 21.48], [3.06, 13.0, 21.93], [0.85, 14.82, 22.1], [3.6, 9.85, 22.65], [4.95, 14.91, 23.02], [0.69, 10.07, 23.57], [5.49, 11.9, 23.88], [1.0, 12.98, 24.43], [3.46, 13.34, 24.36], [0.09, 7.78, 24.34], [3.57, 9.52, 24.41], [0.05, 11.45, 24.53], [2.55, 8.07, 24.7], [5.2, 9.15, 24.98], [2.95, 11.01, 25.17], [7.03, 10.94, 26.2], [3.42, 4.1, 48.65], [7.04, 14.47, 48.29], [3.56, 1.47, 48.69], [1.92, 13.23, 49.32], [1.44, 1.28, 47.18], [1.04, 4.13, 47.39], [4.91, 2.26, 46.9], [3.14, 13.75, 47.3], [6.27, 0.35, 46.22], [2.92, 5.05, 45.83], [3.32, 1.92, 45.07], [1.93, 13.0, 45.25], [0.63, 3.42, 44.83], [1.41, 15.23, 44.09], [4.56, 0.04, 43.69], [4.57, 3.1, 43.21], [5.7, 13.14, 43.05], [0.04, 1.83, 42.87], [6.74, 5.19, 42.41], [3.08, 0.51, 41.3], [6.93, 13.9, 41.1], [1.65, 2.42, 41.13], [4.84, 4.33, 40.93], [4.98, 1.37, 39.82], [5.33, 13.3, 39.36], [0.41, 1.67, 39.17], [2.81, 14.56, 39.02], [6.32, 3.86, 38.54], [2.79, 3.86, 37.83], [6.33, 14.57, 37.36], [3.93, 1.67, 37.2], [1.81, 13.3, 37.01], [1.45, 1.37, 36.55], [1.32, 4.33, 35.44], [5.17, 2.43, 35.24], [3.41, 13.89, 35.27], [6.61, 0.51, 35.07], [3.22, 5.2, 33.97], [3.57, 1.83, 33.5], [2.17, 13.14, 33.31], [1.05, 3.09, 33.16], [1.03, 0.04, 32.69], [5.06, 15.2, 32.51], [4.6, 3.22, 31.62], [5.31, 12.96, 31.24], [0.04, 1.82, 31.16], [6.6, 6.15, 30.71], [3.56, 1.3, 29.7], [6.32, 14.16, 29.31], [1.45, 2.37, 29.2], [4.96, 4.46, 29.39], [5.14, 1.6, 27.58], [5.22, 13.47, 27.19], [0.71, 0.81, 27.57], [3.0, 14.68, 27.74], [0.15, 4.69, 28.21], [6.95, 11.75, 48.65], [3.52, 6.83, 48.29], [0.04, 9.12, 48.69], [5.44, 5.58, 49.32], [4.96, 8.93, 47.18], [4.57, 11.78, 47.39], [1.39, 9.91, 46.9], [6.67, 6.1, 47.3], [2.74, 8.0, 46.22], [6.44, 12.69, 45.83], [6.84, 9.57, 45.07], [5.46, 5.35, 45.25], [4.16, 11.07, 44.83], [4.94, 7.58, 44.09], [1.03, 7.68, 43.69], [1.05, 10.74, 43.21], [2.17, 5.49, 43.05], [3.57, 9.48, 42.87], [3.22, 12.84, 42.41], [6.61, 8.15, 41.3], [3.41, 6.25, 41.1], [5.17, 10.07, 41.13], [1.32, 11.97, 40.93], [1.45, 9.02, 39.82], [1.81, 5.66, 39.36], [3.93, 9.32, 39.17], [6.34, 6.91, 39.02], [2.8, 11.51, 38.54], [6.32, 11.51, 37.83], [2.81, 6.92, 37.36], [0.41, 9.32, 37.2], [5.33, 5.66, 37.01], [4.98, 9.01, 36.55], [4.84, 11.98, 35.44], [1.65, 10.07, 35.24], [6.93, 6.25, 35.27], [3.08, 8.15, 35.07], [6.74, 12.84, 33.97], [0.05, 9.48, 33.5], [5.69, 5.49, 33.31], [4.58, 10.74, 33.16], [4.56, 7.69, 32.69], [1.43, 7.54, 32.42], [0.67, 11.03, 31.41], [2.09, 5.37, 31.2], [3.18, 9.57, 31.41], [2.95, 14.2, 30.78], [6.44, 8.82, 29.98], [3.48, 6.37, 29.44], [4.51, 10.25, 29.5], [1.24, 12.71, 29.39], [0.87, 10.28, 28.24], [2.29, 5.77, 27.41], [3.29, 9.17, 27.81], [0.66, 7.51, 28.24], [3.15, 11.84, 27.48]], "relaxed_positions_A": [[0.41, 5.95, 6.68], [4.27, 6.24, 7.56], [2.09, 0.45, 7.77], [4.72, 1.53, 7.99], [0.13, 1.77, 8.48], [3.83, 3.92, 8.43], [0.21, 5.67, 8.36], [3.71, 0.07, 8.35], [6.27, 4.15, 8.51], [1.82, 5.26, 9.06], [6.58, 7.14, 9.18], [2.3, 2.36, 9.83], [3.68, 7.38, 10.13], [6.41, 2.35, 10.77], [4.21, 4.21, 10.9], [6.83, 5.24, 11.35], [2.28, 5.76, 11.56], [5.79, 15.26, 11.58], [2.29, 1.93, 11.57], [5.8, 3.81, 11.6], [1.26, 0.49, 11.79], [3.9, 1.6, 12.27], [1.64, 3.36, 12.42], [4.4, 6.08, 13.05], [5.76, 3.47, 13.35], [1.47, 6.2, 13.98], [6.26, 0.35, 14.12], [1.85, 1.45, 14.56], [4.35, 1.91, 14.81], [0.83, 3.82, 14.81], [4.35, 5.73, 14.81], [0.83, 0.0, 14.81], [3.33, 4.28, 15.05], [5.97, 5.38, 15.49], [3.71, 7.18, 15.64], [6.47, 2.26, 16.26], [0.78, 7.3, 16.56], [3.54, 2.37, 17.19], [1.28, 4.17, 17.34], [3.92, 5.27, 17.77], [6.43, 5.73, 18.02], [2.9, 0.0, 18.02], [6.43, 1.91, 18.02], [2.9, 3.82, 18.02], [5.4, 0.46, 18.26], [0.99, 1.56, 18.7], [5.78, 3.36, 18.85], [1.5, 6.08, 19.47], [2.86, 3.47, 19.77], [5.63, 6.2, 20.4], [3.35, 0.31, 20.56], [5.98, 1.44, 20.99], [1.44, 1.92, 21.25], [4.96, 3.82, 21.23], [1.44, 5.74, 21.22], [4.96, 15.28, 21.25], [0.42, 4.29, 21.49], [3.03, 5.35, 21.92], [0.82, 7.19, 22.06], [3.57, 2.21, 22.66], [4.96, 7.21, 22.99], [0.57, 2.37, 23.66], [5.39, 4.29, 23.73], [0.94, 5.35, 24.27], [3.4, 5.66, 24.41], [0.02, 0.05, 24.47], [3.51, 1.85, 24.42], [6.97, 3.86, 24.45], [2.52, 0.38, 24.7], [5.12, 1.53, 25.13], [2.85, 3.28, 25.22], [6.69, 3.66, 26.15], [0.41, 13.6, 6.68], [4.27, 13.88, 7.56], [2.09, 8.1, 7.77], [4.72, 9.17, 7.99], [0.13, 9.41, 8.48], [3.83, 11.56, 8.43], [0.21, 13.32, 8.36], [3.71, 7.71, 8.35], [6.27, 11.8, 8.51], [1.82, 12.9, 9.06], [6.58, 14.79, 9.18], [2.3, 10.0, 9.83], [3.68, 15.03, 10.13], [6.41, 10.0, 10.77], [4.21, 11.86, 10.9], [6.83, 12.89, 11.35], [2.28, 13.41, 11.56], [5.79, 7.62, 11.58], [2.29, 9.58, 11.57], [5.8, 11.45, 11.6], [1.26, 8.13, 11.79], [3.9, 9.25, 12.27], [1.64, 11.01, 12.42], [4.4, 13.73, 13.05], [5.76, 11.12, 13.35], [1.47, 13.84, 13.98], [6.26, 8.0, 14.12], [1.85, 9.09, 14.56], [4.35, 9.56, 14.81], [0.83, 11.47, 14.81], [4.35, 13.38, 14.81], [0.83, 7.65, 14.81], [3.33, 11.93, 15.05], [5.97, 13.03, 15.49], [3.71, 14.83, 15.64], [6.47, 9.91, 16.26], [0.78, 14.94, 16.56], [3.54, 10.02, 17.19], [1.28, 11.82, 17.34], [3.92, 12.92, 17.77], [6.43, 13.38, 18.02], [2.9, 7.65, 18.02], [6.43, 9.56, 18.02], [2.9, 11.47, 18.02], [5.4, 8.11, 18.26], [0.99, 9.21, 18.7], [5.78, 11.01, 18.85], [1.5, 13.73, 19.47], [2.86, 11.12, 19.77], [5.62, 13.85, 20.42], [3.36, 7.94, 20.55], [6.0, 9.07, 21.0], [1.48, 9.56, 21.21], [5.01, 11.46, 21.27], [1.47, 13.4, 21.23], [4.98, 7.63, 21.25], [0.45, 11.96, 21.48], [3.07, 13.01, 21.91], [0.83, 14.83, 22.09], [3.62, 9.84, 22.62], [4.95, 14.92, 23.01], [0.69, 10.04, 23.55], [5.49, 11.9, 23.85], [1.02, 12.98, 24.37], [3.48, 13.34, 24.38], [0.09, 7.77, 24.37], [3.58, 9.52, 24.39], [0.07, 11.45, 24.49], [2.55, 8.07, 24.67], [5.22, 9.17, 24.95], [2.93, 11.01, 25.13], [7.04, 10.99, 26.17], [3.41, 4.07, 48.63], [7.03, 14.44, 48.26], [3.55, 1.44, 48.66], [1.91, 13.19, 49.29], [1.42, 1.25, 47.15], [1.03, 4.1, 47.36], [4.9, 2.23, 46.87], [3.13, 13.72, 47.27], [6.26, 0.32, 46.19], [2.91, 5.02, 45.8], [3.31, 1.89, 45.04], [1.92, 12.97, 45.23], [0.62, 3.39, 44.8], [1.4, 15.2, 44.06], [4.54, 0.01, 43.66], [4.56, 3.06, 43.18], [5.68, 13.11, 43.03], [0.03, 1.8, 42.84], [6.73, 5.16, 42.38], [3.07, 0.48, 41.27], [6.92, 13.86, 41.07], [1.63, 2.39, 41.1], [4.83, 4.3, 40.9], [4.97, 1.34, 39.79], [5.32, 13.27, 39.33], [0.39, 1.64, 39.14], [2.8, 14.52, 38.99], [6.31, 3.83, 38.51], [2.78, 3.83, 37.8], [6.32, 14.53, 37.33], [3.92, 1.64, 37.17], [1.79, 13.27, 36.99], [1.44, 1.33, 36.52], [1.31, 4.3, 35.41], [5.16, 2.39, 35.21], [3.4, 13.86, 35.25], [6.59, 0.47, 35.05], [3.2, 5.16, 33.94], [3.56, 1.8, 33.48], [2.16, 13.1, 33.29], [1.04, 3.06, 33.14], [1.02, 0.01, 32.66], [5.04, 15.14, 32.5], [4.64, 3.18, 31.63], [5.27, 12.94, 31.21], [0.05, 1.79, 31.12], [6.6, 6.2, 30.71], [3.57, 1.31, 29.68], [6.31, 14.16, 29.31], [1.45, 2.38, 29.17], [4.99, 4.48, 29.41], [5.14, 1.61, 27.57], [5.21, 13.45, 27.17], [0.7, 0.8, 27.57], [3.03, 14.72, 27.71], [0.15, 4.71, 28.24], [6.93, 11.72, 48.63], [3.5, 6.8, 48.26], [0.02, 9.09, 48.66], [5.43, 5.55, 49.29], [4.95, 8.89, 47.15], [4.56, 11.74, 47.36], [1.38, 9.88, 46.87], [6.65, 6.07, 47.27], [2.73, 7.96, 46.19], [6.43, 12.66, 45.8], [6.83, 9.53, 45.04], [5.44, 5.32, 45.23], [4.14, 11.03, 44.8], [4.93, 7.55, 44.06], [1.02, 7.65, 43.66], [1.04, 10.71, 43.18], [2.16, 5.46, 43.03], [3.56, 9.45, 42.84], [3.2, 12.8, 42.38], [6.59, 8.12, 41.27], [3.4, 6.22, 41.07], [5.16, 10.04, 41.1], [1.31, 11.94, 40.9], [1.44, 8.98, 39.79], [1.8, 5.62, 39.33], [3.92, 9.28, 39.14], [6.33, 6.88, 38.99], [2.78, 11.48, 38.51], [6.31, 11.47, 37.8], [2.8, 6.89, 37.33], [0.4, 9.28, 37.17], [5.32, 5.62, 36.99], [4.97, 8.98, 36.52], [4.83, 11.94, 35.41], [1.64, 10.04, 35.21], [6.92, 6.21, 35.25], [3.07, 8.12, 35.05], [6.73, 12.81, 33.94], [0.03, 9.45, 33.48], [5.68, 5.46, 33.29], [4.56, 10.7, 33.14], [4.55, 7.65, 32.66], [1.44, 7.51, 32.42], [0.73, 11.01, 31.41], [2.08, 5.35, 31.19], [3.19, 9.54, 31.36], [2.94, 14.23, 30.73], [6.44, 8.82, 29.92], [3.49, 6.38, 29.44], [4.51, 10.24, 29.45], [1.22, 12.71, 29.37], [0.87, 10.29, 28.21], [2.32, 5.72, 27.41], [3.27, 9.13, 27.76], [0.72, 7.51, 28.21], [3.13, 11.85, 27.48]], "largest_force_eV_per_A": 0.074}, "notes_on_the_results": {"warnings": ["SrWO₄'s bare levels, and so the dipole, are those of its partly filled plane, and may be far from a real surface's. So may the line-up, where the crystals hardly bond.", "The joined cell has rearranged, moving an atom of Ag in Ag₃AsSe₃ by 1.9 Å, and another search could end elsewhere.", "In the joined cell, through much of the slab of Ag₃AsSe₃, some distances between neighbours have changed by about 0.6 Å beyond any strain, so it may no longer have the structure that is named."]}, "run_times": ["structure search with the learned potential PET-MAD and D3 (256 atoms): 672 s on 16 vCPUs (AMD EPYC).", "r²SCAN+rVV10 potentials and edges of a bulk crystal in our DFT code, 2 runs (12 to 14 atoms): 6 to 8 s each on 16 vCPUs (AMD EPYC).", "HSE06 band edges of a bulk crystal in our DFT code, 2 runs (12 to 14 atoms): 15 to 40 s each on 16 vCPUs (AMD EPYC, Intel Xeon).", "r²SCAN+rVV10 relaxation of a slab in our DFT code, 3 runs (112 to 256 atoms): 259 to 2,497 s each on 16 vCPUs (Intel Xeon).", "r²SCAN+rVV10 single point of a slab in our DFT code (256 atoms): 659 s on 60 vCPUs (Intel Xeon).", "r²SCAN+rVV10 single point of a slab in our DFT code, 2 runs (112 to 144 atoms): 64 to 335 s each on 16 vCPUs (AMD EPYC, Intel Xeon)."]}